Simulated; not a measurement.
{"series": "Thermal ALD from MoH2Cp2 and Si2Cl6 and then H2", "what_changes": "the film or its face", "about": "These values are gathered from the members' own records, and the series may have further members that aren't given here. A pair of members is compared in the methods that have both. The methods disagree on it if two put it in opposite orders, each by more than any stated margin, and it's otherwise too close to tell if one is within that margin. Signs are counted likewise. A percentage is null where the mean size is within the margin. Agreement between methods doesn't show that they're right.", "quantities": [{"quantity": "the lowest temperature at which the precursor by itself goes on depositing its metal, or a carbide, nitride, oxide or phosphide of it, in K", "methods_and_checks": ["Our own mean-field simulations of thermal ALD on one face of the film, every 25 °C from 50 to 650 °C, with rate constants from plane-wave DFT: rev-vdW-DF2's structures and vibrations, and each functional's single points. Doses are 10 Pa of the precursor for 2 s and 100 Pa of each co-reactant for 10 s. optB88-vdW is close kin to rev-vdW-DF2, and RPBE has no dispersion, which can give a molecule a false barrier to landing. The model has only the film's own surface and buries free carbon only where a quantity says so, so it can miss the decomposition that ends a real window. It assumes that by-products never return, so that an uphill cycle can run, that a dose of Si or B limits itself, and that just one layer of a compound film can react in a cycle, and mixes freely. It also assumes that H and a co-reactant's own species don't crowd the precursor's, though in DFT's layers they do. Many windows rest on that, so a note gives rev-vdW-DF2's value with shared crowding where it differs. Each cycle has its own list of steps, whose choice can change a carbon-bearing precursor's growth hundreds of times, and decide whether there is any. A full layer can jam, since a step's products need their whole size in it, which can give a false lack of growth. Growth can be very sensitive to those sizes: making one residue 7% smaller cut one cycle's a hundredfold, and giving fragments that differ only in H their own sizes, in place of one, moved some onsets by over 200 K, in several functionals alike. Growth counts as the film's where it's near its composition, the precursor doesn't go on depositing with its residues, and no one foreign solid stays favoured, with over one atom a nm² of its foreign elements on the face, through all the doses (in unlimited growth, the precursor's) of the last cycle, or of most of the last ones where they swing. One usually is after some dose, so a real film may be impure. Growth doesn't count as self-limited where a longer dose of the precursor, or of a co-reactant with Al or Zn, was found to raise the deposit steeply, to several layers. All four functionals put every checked deposition from a halide, a carbonyl or RuO4 too far uphill, by about half of its enthalpy's mean size, so a lack of growth, or etching, may be false even where they agree. This model missed our pass mark against published processes (70% of each outcome right, and temperatures within 50 K, better than guessing their median and 75% in order). So did an earlier version, whose cases guided its changes. It ran at its own doses, on flat faces, and is fitted to no case, but wasn't built blind to any. Growth counted, self-limited or not, at any temperature that the paper tried, unless one foreign solid stayed favoured. The figures are rev-vdW-DF2's. Its new cases are too few for a pass. Of 6 processes that grew the metal, it grew it in 3, but all of those are just old cases with one more dose. In 6 that grew an oxide or a nitride, it grew no metal, but nothing else either. For 7 precursors, its temperatures of decomposition were a mean 219 K from the published ones (42% of the absolute temperature; +162 K with its sign), or 120 K (23%; +40 K) if their carbon can become graphite, against 85 K for guessing their median. Many of the published ones are only upper bounds, and one is disputed. On the old cases, which are no test of the changes, it grew the metal in 19 of the 24 that did (RPBE in 4, and rev-vdW-DF2 in 2 if every adsorbate crowds every other), and wrongly in 3 of the 11 that didn't. It was off by 78 K (16%; +58 K) in 18 lowest reported temperatures of growth, against 47 K for guessing, and by 267 K (50%; +255 K) in 8 of decomposition, or 126 K (24%; +37 K) with graphite, against 86 K. Temperatures outside 50 to 650 °C count as those ends, and without graphite 9 of the 15 precursors didn't decompose below 650 °C. Most of the processes that grew the metal burn the ligands of Ru, Rh or Ir, and none confirms the model's growth from a chloride, or of a silicide or an aluminide. The model also missed our pass mark on published processes for Co, Cu, Ni, Pt, W and four nitrides, with no silicide or aluminide among them. They were listed beforehand, but the model was then changed after runs on closely related cycles, and a few weren't calculated. In rev-vdW-DF2 it grew the metal in 13 of 15 that did (7 if every adsorbate crowds every other, and 4 in RPBE), though two of those were only a Cu precursor's own decomposition. The count stayed at 13 until more of nitrogen's steps were added, which made it 14, but that came after these results had been seen, so the gain is no test. It grew the metal in just 2 of 12 more that had been set aside as poorer tests. It grew a conducting nitride in 2 of 10 that did, and only from 450 °C. Of 28 that gave an oxide, another nitride or nothing, it wrongly grew the conductor in 11 (4 with that crowding), and nothing in 14. With O₂ or O₃ as the only co-reactant, all 12 processes of Co, Cu, Ni and W really gave oxides, but it gave the metal in 7. It was off by a mean 122 K (23% of the absolute temperature; +89 K with its sign) in 11 lowest reported temperatures of growth, most of all on the nitrides, against 79 K for guessing their median. In 11 temperatures of decomposition, many only bounds and none on Cu or Ni, it was off by 264 K (51%; +264 K), or 135 K (26%; +84 K) with graphite, against 66 K. Those figures count as 650 °C the 2 that didn't grow below that, and the 7 that didn't decompose (1 with graphite)."], "members": [{"member": "Mo₃Si(110)", "note": "No temperature can be given in rev-vdW-DF2, r²SCAN+rVV10 and RPBE. With shared crowding, 773 K. Any metal from the precursor by itself grows at this compound face's rates, though it would soon cover the face, so such growth may be false. The precursor's carbon has no sink in the model's main runs, so any that stays shuts the face, and limits the growth by assumption. A lack of deposition by the precursor alone, or a window's upper end, is therefore no sign that it's stable. In the other limit, if its carbon can also become graphite with no barrier, which may be too easy, the precursor alone first goes on depositing at 500 °C in rev-vdW-DF2. Only bare C atoms and chains become graphite, so any other fragments can jam the face, and delay that by over 100 K.", "optB88-vdW": 873.0}, {"member": "Mo₅Si₃(110)", "note": "No temperature can be given in rev-vdW-DF2, r²SCAN+rVV10, optB88-vdW and RPBE. The precursor's carbon has no sink in the model's main runs, so any that stays shuts the face, and limits the growth by assumption. A lack of deposition by the precursor alone, or a window's upper end, is therefore no sign that it's stable. In the other limit, if its carbon can also become graphite with no barrier, which may be too easy, the precursor alone first goes on depositing at 625 °C in rev-vdW-DF2. Only bare C atoms and chains become graphite, so any other fragments can jam the face, and delay that by over 100 K."}, {"member": "hexagonal MoSi₂(10-11)", "note": "No temperature can be given in r²SCAN+rVV10 and RPBE. With shared crowding, 748 K. Any metal from the precursor by itself grows at this compound face's rates, though it would soon cover the face, so such growth may be false. The precursor's carbon has no sink in the model's main runs, so any that stays shuts the face, and limits the growth by assumption. A lack of deposition by the precursor alone, or a window's upper end, is therefore no sign that it's stable. In the other limit, if its carbon can also become graphite with no barrier, which may be too easy, the precursor alone first goes on depositing at 450 °C in rev-vdW-DF2. Only bare C atoms and chains become graphite, so any other fragments can jam the face, and delay that by over 100 K."}, {"member": "tetragonal MoSi₂(110)", "note": "No temperature can be given in rev-vdW-DF2, r²SCAN+rVV10, optB88-vdW and RPBE. As the precursor lands, a ligand already lets go of much of its hold on the metal, so its binding includes that, and its first barriers aren't those of the whole molecule. Whether a search finds such a form is partly chance, and can make similar precursors' binding differ by over 2 eV. The precursor's carbon has no sink in the model's main runs, so any that stays shuts the face, and limits the growth by assumption. A lack of deposition by the precursor alone, or a window's upper end, is therefore no sign that it's stable. In the other limit, if its carbon can also become graphite with no barrier, which may be too easy, the precursor alone first goes on depositing at 575 °C in rev-vdW-DF2. Only bare C atoms and chains become graphite, so any other fragments can jam the face, and delay that by over 100 K."}, {"member": "tetragonal MoSi₂(112)", "note": "No temperature can be given in rev-vdW-DF2, r²SCAN+rVV10 and RPBE. Any metal from the precursor by itself grows at this compound face's rates, though it would soon cover the face, so such growth may be false. The precursor's carbon has no sink in the model's main runs, so any that stays shuts the face, and limits the growth by assumption. A lack of deposition by the precursor alone, or a window's upper end, is therefore no sign that it's stable. In the other limit, if its carbon can also become graphite with no barrier, which may be too easy, the precursor alone still stops up to 650 °C in rev-vdW-DF2. Other residues, or fragments that don't reach bare C, can still shut the face, so that is no sign of stability either.", "optB88-vdW": 898.0}]}, {"quantity": "the lowest temperature at which one dose of the precursor by itself leaves a C atom a nm² in broken ligands, in K", "methods_and_checks": ["Our own mean-field simulations of thermal ALD on one face of the film, every 25 °C from 50 to 650 °C, with rate constants from plane-wave DFT: rev-vdW-DF2's structures and vibrations, and each functional's single points. Doses are 10 Pa of the precursor for 2 s and 100 Pa of each co-reactant for 10 s. optB88-vdW is close kin to rev-vdW-DF2, and RPBE has no dispersion, which can give a molecule a false barrier to landing. The model has only the film's own surface and buries free carbon only where a quantity says so, so it can miss the decomposition that ends a real window. It assumes that by-products never return, so that an uphill cycle can run, that a dose of Si or B limits itself, and that just one layer of a compound film can react in a cycle, and mixes freely. It also assumes that H and a co-reactant's own species don't crowd the precursor's, though in DFT's layers they do. Many windows rest on that, so a note gives rev-vdW-DF2's value with shared crowding where it differs. Each cycle has its own list of steps, whose choice can change a carbon-bearing precursor's growth hundreds of times, and decide whether there is any. A full layer can jam, since a step's products need their whole size in it, which can give a false lack of growth. Growth can be very sensitive to those sizes: making one residue 7% smaller cut one cycle's a hundredfold, and giving fragments that differ only in H their own sizes, in place of one, moved some onsets by over 200 K, in several functionals alike. Growth counts as the film's where it's near its composition, the precursor doesn't go on depositing with its residues, and no one foreign solid stays favoured, with over one atom a nm² of its foreign elements on the face, through all the doses (in unlimited growth, the precursor's) of the last cycle, or of most of the last ones where they swing. One usually is after some dose, so a real film may be impure. Growth doesn't count as self-limited where a longer dose of the precursor, or of a co-reactant with Al or Zn, was found to raise the deposit steeply, to several layers. All four functionals put every checked deposition from a halide, a carbonyl or RuO4 too far uphill, by about half of its enthalpy's mean size, so a lack of growth, or etching, may be false even where they agree. This model missed our pass mark against published processes (70% of each outcome right, and temperatures within 50 K, better than guessing their median and 75% in order). So did an earlier version, whose cases guided its changes. It ran at its own doses, on flat faces, and is fitted to no case, but wasn't built blind to any. Growth counted, self-limited or not, at any temperature that the paper tried, unless one foreign solid stayed favoured. The figures are rev-vdW-DF2's. Its new cases are too few for a pass. Of 6 processes that grew the metal, it grew it in 3, but all of those are just old cases with one more dose. In 6 that grew an oxide or a nitride, it grew no metal, but nothing else either. For 7 precursors, its temperatures of decomposition were a mean 219 K from the published ones (42% of the absolute temperature; +162 K with its sign), or 120 K (23%; +40 K) if their carbon can become graphite, against 85 K for guessing their median. Many of the published ones are only upper bounds, and one is disputed. On the old cases, which are no test of the changes, it grew the metal in 19 of the 24 that did (RPBE in 4, and rev-vdW-DF2 in 2 if every adsorbate crowds every other), and wrongly in 3 of the 11 that didn't. It was off by 78 K (16%; +58 K) in 18 lowest reported temperatures of growth, against 47 K for guessing, and by 267 K (50%; +255 K) in 8 of decomposition, or 126 K (24%; +37 K) with graphite, against 86 K. Temperatures outside 50 to 650 °C count as those ends, and without graphite 9 of the 15 precursors didn't decompose below 650 °C. Most of the processes that grew the metal burn the ligands of Ru, Rh or Ir, and none confirms the model's growth from a chloride, or of a silicide or an aluminide. The model also missed our pass mark on published processes for Co, Cu, Ni, Pt, W and four nitrides, with no silicide or aluminide among them. They were listed beforehand, but the model was then changed after runs on closely related cycles, and a few weren't calculated. In rev-vdW-DF2 it grew the metal in 13 of 15 that did (7 if every adsorbate crowds every other, and 4 in RPBE), though two of those were only a Cu precursor's own decomposition. The count stayed at 13 until more of nitrogen's steps were added, which made it 14, but that came after these results had been seen, so the gain is no test. It grew the metal in just 2 of 12 more that had been set aside as poorer tests. It grew a conducting nitride in 2 of 10 that did, and only from 450 °C. Of 28 that gave an oxide, another nitride or nothing, it wrongly grew the conductor in 11 (4 with that crowding), and nothing in 14. With O₂ or O₃ as the only co-reactant, all 12 processes of Co, Cu, Ni and W really gave oxides, but it gave the metal in 7. It was off by a mean 122 K (23% of the absolute temperature; +89 K with its sign) in 11 lowest reported temperatures of growth, most of all on the nitrides, against 79 K for guessing their median. In 11 temperatures of decomposition, many only bounds and none on Cu or Ni, it was off by 264 K (51%; +264 K), or 135 K (26%; +84 K) with graphite, against 66 K. Those figures count as 650 °C the 2 that didn't grow below that, and the 7 that didn't decompose (1 with graphite)."], "members": [{"member": "Mo₃Si(110)", "note": "Perhaps lower in rev-vdW-DF2, r²SCAN+rVV10 and optB88-vdW. Any metal from the precursor by itself grows at this compound face's rates, though it would soon cover the face, so such growth may be false. The precursor's carbon has no sink in the model's main runs, so any that stays shuts the face, and limits the growth by assumption. A lack of deposition by the precursor alone, or a window's upper end, is therefore no sign that it's stable. In the other limit, if its carbon can also become graphite with no barrier, which may be too easy, the precursor alone first goes on depositing at 500 °C in rev-vdW-DF2. Only bare C atoms and chains become graphite, so any other fragments can jam the face, and delay that by over 100 K.", "rev-vdW-DF2": 323.0, "r²SCAN+rVV10": 323.0, "optB88-vdW": 323.0, "RPBE": 923.0}, {"member": "Mo₅Si₃(110)", "note": "Perhaps lower in rev-vdW-DF2, r²SCAN+rVV10 and optB88-vdW. The precursor's carbon has no sink in the model's main runs, so any that stays shuts the face, and limits the growth by assumption. A lack of deposition by the precursor alone, or a window's upper end, is therefore no sign that it's stable. In the other limit, if its carbon can also become graphite with no barrier, which may be too easy, the precursor alone first goes on depositing at 625 °C in rev-vdW-DF2. Only bare C atoms and chains become graphite, so any other fragments can jam the face, and delay that by over 100 K.", "rev-vdW-DF2": 323.0, "r²SCAN+rVV10": 323.0, "optB88-vdW": 323.0, "RPBE": 773.0}, {"member": "hexagonal MoSi₂(10-11)", "note": "None up to 923 K in RPBE. Perhaps lower in rev-vdW-DF2, r²SCAN+rVV10 and optB88-vdW. With shared crowding, 448 K. Any metal from the precursor by itself grows at this compound face's rates, though it would soon cover the face, so such growth may be false. The precursor's carbon has no sink in the model's main runs, so any that stays shuts the face, and limits the growth by assumption. A lack of deposition by the precursor alone, or a window's upper end, is therefore no sign that it's stable. In the other limit, if its carbon can also become graphite with no barrier, which may be too easy, the precursor alone first goes on depositing at 450 °C in rev-vdW-DF2. Only bare C atoms and chains become graphite, so any other fragments can jam the face, and delay that by over 100 K.", "rev-vdW-DF2": 323.0, "r²SCAN+rVV10": 323.0, "optB88-vdW": 323.0}, {"member": "tetragonal MoSi₂(110)", "note": "Perhaps lower in rev-vdW-DF2, r²SCAN+rVV10, optB88-vdW and RPBE. As the precursor lands, a ligand already lets go of much of its hold on the metal, so its binding includes that, and its first barriers aren't those of the whole molecule. Whether a search finds such a form is partly chance, and can make similar precursors' binding differ by over 2 eV. The precursor's carbon has no sink in the model's main runs, so any that stays shuts the face, and limits the growth by assumption. A lack of deposition by the precursor alone, or a window's upper end, is therefore no sign that it's stable. In the other limit, if its carbon can also become graphite with no barrier, which may be too easy, the precursor alone first goes on depositing at 575 °C in rev-vdW-DF2. Only bare C atoms and chains become graphite, so any other fragments can jam the face, and delay that by over 100 K.", "rev-vdW-DF2": 323.0, "r²SCAN+rVV10": 323.0, "optB88-vdW": 323.0, "RPBE": 323.0}, {"member": "tetragonal MoSi₂(112)", "note": "None up to 923 K in RPBE. Perhaps lower in rev-vdW-DF2, r²SCAN+rVV10 and optB88-vdW. With shared crowding, 673 K. Any metal from the precursor by itself grows at this compound face's rates, though it would soon cover the face, so such growth may be false. The precursor's carbon has no sink in the model's main runs, so any that stays shuts the face, and limits the growth by assumption. A lack of deposition by the precursor alone, or a window's upper end, is therefore no sign that it's stable. In the other limit, if its carbon can also become graphite with no barrier, which may be too easy, the precursor alone still stops up to 650 °C in rev-vdW-DF2. Other residues, or fragments that don't reach bare C, can still shut the face, so that is no sign of stability either.", "rev-vdW-DF2": 323.0, "r²SCAN+rVV10": 323.0, "optB88-vdW": 323.0}], "agreement": {"margin": 25.0, "all methods but RPBE": {"on_each_member's_sign": {"agree": 5, "disagree": 0}, "on_each_pair's_order": {"agree": 0, "disagree": 0, "too_close_to_tell": 10}}, "all methods": {"on_each_member's_sign": {"agree": 5, "disagree": 0}, "on_each_pair's_order": {"agree": 0, "disagree": 0, "too_close_to_tell": 10}}, "r²SCAN+rVV10 against rev-vdW-DF2": {"on_each_member's_sign": {"agree": 5, "disagree": 0}, "on_each_pair's_order": {"agree": 0, "disagree": 0, "too_close_to_tell": 10}, "mean_difference": 0.0, "mean_absolute_difference_as_percent_of_the_mean_size": 0.0, "mean_absolute_difference_in_changes_between_members_as_percent_of_their_mean_size": null}, "optB88-vdW against rev-vdW-DF2": {"on_each_member's_sign": {"agree": 5, "disagree": 0}, "on_each_pair's_order": {"agree": 0, "disagree": 0, "too_close_to_tell": 10}, "mean_difference": 0.0, "mean_absolute_difference_as_percent_of_the_mean_size": 0.0, "mean_absolute_difference_in_changes_between_members_as_percent_of_their_mean_size": null}, "RPBE against rev-vdW-DF2": {"on_each_member's_sign": {"agree": 3, "disagree": 0}, "on_each_pair's_order": {"agree": 0, "disagree": 0, "too_close_to_tell": 3}, "mean_difference": 350.0, "mean_absolute_difference_as_percent_of_the_mean_size": 108.4, "mean_absolute_difference_in_changes_between_members_as_percent_of_their_mean_size": null}}}, {"quantity": "the lowest temperature at which the precursor by itself goes on depositing if its carbon can also become graphite with no barrier, in K", "methods_and_checks": ["Our own mean-field simulations of thermal ALD on one face of the film, every 25 °C from 50 to 650 °C, with rate constants from plane-wave DFT: rev-vdW-DF2's structures and vibrations, and each functional's single points. Doses are 10 Pa of the precursor for 2 s and 100 Pa of each co-reactant for 10 s. optB88-vdW is close kin to rev-vdW-DF2, and RPBE has no dispersion, which can give a molecule a false barrier to landing. The model has only the film's own surface and buries free carbon only where a quantity says so, so it can miss the decomposition that ends a real window. It assumes that by-products never return, so that an uphill cycle can run, that a dose of Si or B limits itself, and that just one layer of a compound film can react in a cycle, and mixes freely. It also assumes that H and a co-reactant's own species don't crowd the precursor's, though in DFT's layers they do. Many windows rest on that, so a note gives rev-vdW-DF2's value with shared crowding where it differs. Each cycle has its own list of steps, whose choice can change a carbon-bearing precursor's growth hundreds of times, and decide whether there is any. A full layer can jam, since a step's products need their whole size in it, which can give a false lack of growth. Growth can be very sensitive to those sizes: making one residue 7% smaller cut one cycle's a hundredfold, and giving fragments that differ only in H their own sizes, in place of one, moved some onsets by over 200 K, in several functionals alike. Growth counts as the film's where it's near its composition, the precursor doesn't go on depositing with its residues, and no one foreign solid stays favoured, with over one atom a nm² of its foreign elements on the face, through all the doses (in unlimited growth, the precursor's) of the last cycle, or of most of the last ones where they swing. One usually is after some dose, so a real film may be impure. Growth doesn't count as self-limited where a longer dose of the precursor, or of a co-reactant with Al or Zn, was found to raise the deposit steeply, to several layers. All four functionals put every checked deposition from a halide, a carbonyl or RuO4 too far uphill, by about half of its enthalpy's mean size, so a lack of growth, or etching, may be false even where they agree. This model missed our pass mark against published processes (70% of each outcome right, and temperatures within 50 K, better than guessing their median and 75% in order). So did an earlier version, whose cases guided its changes. It ran at its own doses, on flat faces, and is fitted to no case, but wasn't built blind to any. Growth counted, self-limited or not, at any temperature that the paper tried, unless one foreign solid stayed favoured. The figures are rev-vdW-DF2's. Its new cases are too few for a pass. Of 6 processes that grew the metal, it grew it in 3, but all of those are just old cases with one more dose. In 6 that grew an oxide or a nitride, it grew no metal, but nothing else either. For 7 precursors, its temperatures of decomposition were a mean 219 K from the published ones (42% of the absolute temperature; +162 K with its sign), or 120 K (23%; +40 K) if their carbon can become graphite, against 85 K for guessing their median. Many of the published ones are only upper bounds, and one is disputed. On the old cases, which are no test of the changes, it grew the metal in 19 of the 24 that did (RPBE in 4, and rev-vdW-DF2 in 2 if every adsorbate crowds every other), and wrongly in 3 of the 11 that didn't. It was off by 78 K (16%; +58 K) in 18 lowest reported temperatures of growth, against 47 K for guessing, and by 267 K (50%; +255 K) in 8 of decomposition, or 126 K (24%; +37 K) with graphite, against 86 K. Temperatures outside 50 to 650 °C count as those ends, and without graphite 9 of the 15 precursors didn't decompose below 650 °C. Most of the processes that grew the metal burn the ligands of Ru, Rh or Ir, and none confirms the model's growth from a chloride, or of a silicide or an aluminide. The model also missed our pass mark on published processes for Co, Cu, Ni, Pt, W and four nitrides, with no silicide or aluminide among them. They were listed beforehand, but the model was then changed after runs on closely related cycles, and a few weren't calculated. In rev-vdW-DF2 it grew the metal in 13 of 15 that did (7 if every adsorbate crowds every other, and 4 in RPBE), though two of those were only a Cu precursor's own decomposition. The count stayed at 13 until more of nitrogen's steps were added, which made it 14, but that came after these results had been seen, so the gain is no test. It grew the metal in just 2 of 12 more that had been set aside as poorer tests. It grew a conducting nitride in 2 of 10 that did, and only from 450 °C. Of 28 that gave an oxide, another nitride or nothing, it wrongly grew the conductor in 11 (4 with that crowding), and nothing in 14. With O₂ or O₃ as the only co-reactant, all 12 processes of Co, Cu, Ni and W really gave oxides, but it gave the metal in 7. It was off by a mean 122 K (23% of the absolute temperature; +89 K with its sign) in 11 lowest reported temperatures of growth, most of all on the nitrides, against 79 K for guessing their median. In 11 temperatures of decomposition, many only bounds and none on Cu or Ni, it was off by 264 K (51%; +264 K), or 135 K (26%; +84 K) with graphite, against 66 K. Those figures count as 650 °C the 2 that didn't grow below that, and the 7 that didn't decompose (1 with graphite)."], "members": [{"member": "Mo₃Si(110)", "note": "Any metal from the precursor by itself grows at this compound face's rates, though it would soon cover the face, so such growth may be false. The precursor's carbon has no sink in the model's main runs, so any that stays shuts the face, and limits the growth by assumption. A lack of deposition by the precursor alone, or a window's upper end, is therefore no sign that it's stable. In the other limit, if its carbon can also become graphite with no barrier, which may be too easy, the precursor alone first goes on depositing at 500 °C in rev-vdW-DF2. Only bare C atoms and chains become graphite, so any other fragments can jam the face, and delay that by over 100 K.", "rev-vdW-DF2": 773.0, "r²SCAN+rVV10": 848.0, "optB88-vdW": 748.0, "RPBE": 923.0}, {"member": "Mo₅Si₃(110)", "note": "No temperature can be given in r²SCAN+rVV10 and RPBE. The precursor's carbon has no sink in the model's main runs, so any that stays shuts the face, and limits the growth by assumption. A lack of deposition by the precursor alone, or a window's upper end, is therefore no sign that it's stable. In the other limit, if its carbon can also become graphite with no barrier, which may be too easy, the precursor alone first goes on depositing at 625 °C in rev-vdW-DF2. Only bare C atoms and chains become graphite, so any other fragments can jam the face, and delay that by over 100 K.", "rev-vdW-DF2": 898.0, "optB88-vdW": 848.0}, {"member": "hexagonal MoSi₂(10-11)", "note": "No temperature can be given in RPBE. Any metal from the precursor by itself grows at this compound face's rates, though it would soon cover the face, so such growth may be false. The precursor's carbon has no sink in the model's main runs, so any that stays shuts the face, and limits the growth by assumption. A lack of deposition by the precursor alone, or a window's upper end, is therefore no sign that it's stable. In the other limit, if its carbon can also become graphite with no barrier, which may be too easy, the precursor alone first goes on depositing at 450 °C in rev-vdW-DF2. Only bare C atoms and chains become graphite, so any other fragments can jam the face, and delay that by over 100 K.", "rev-vdW-DF2": 723.0, "optB88-vdW": 698.0}, {"member": "tetragonal MoSi₂(110)", "note": "No temperature can be given in r²SCAN+rVV10. As the precursor lands, a ligand already lets go of much of its hold on the metal, so its binding includes that, and its first barriers aren't those of the whole molecule. Whether a search finds such a form is partly chance, and can make similar precursors' binding differ by over 2 eV. The precursor's carbon has no sink in the model's main runs, so any that stays shuts the face, and limits the growth by assumption. A lack of deposition by the precursor alone, or a window's upper end, is therefore no sign that it's stable. In the other limit, if its carbon can also become graphite with no barrier, which may be too easy, the precursor alone first goes on depositing at 575 °C in rev-vdW-DF2. Only bare C atoms and chains become graphite, so any other fragments can jam the face, and delay that by over 100 K.", "rev-vdW-DF2": 848.0, "optB88-vdW": 873.0}, {"member": "tetragonal MoSi₂(112)", "note": "No temperature can be given in rev-vdW-DF2, r²SCAN+rVV10, optB88-vdW and RPBE. Any metal from the precursor by itself grows at this compound face's rates, though it would soon cover the face, so such growth may be false. The precursor's carbon has no sink in the model's main runs, so any that stays shuts the face, and limits the growth by assumption. A lack of deposition by the precursor alone, or a window's upper end, is therefore no sign that it's stable. In the other limit, if its carbon can also become graphite with no barrier, which may be too easy, the precursor alone still stops up to 650 °C in rev-vdW-DF2. Other residues, or fragments that don't reach bare C, can still shut the face, so that is no sign of stability either."}]}, {"quantity": "the width of the film's window of self-limited growth up to 400 °C, in K (25 for each temperature in it)", "methods_and_checks": ["Our own mean-field simulations of thermal ALD on one face of the film, every 25 °C from 50 to 650 °C, with rate constants from plane-wave DFT: rev-vdW-DF2's structures and vibrations, and each functional's single points. Doses are 10 Pa of the precursor for 2 s and 100 Pa of each co-reactant for 10 s. optB88-vdW is close kin to rev-vdW-DF2, and RPBE has no dispersion, which can give a molecule a false barrier to landing. The model has only the film's own surface and buries free carbon only where a quantity says so, so it can miss the decomposition that ends a real window. It assumes that by-products never return, so that an uphill cycle can run, that a dose of Si or B limits itself, and that just one layer of a compound film can react in a cycle, and mixes freely. It also assumes that H and a co-reactant's own species don't crowd the precursor's, though in DFT's layers they do. Many windows rest on that, so a note gives rev-vdW-DF2's value with shared crowding where it differs. Each cycle has its own list of steps, whose choice can change a carbon-bearing precursor's growth hundreds of times, and decide whether there is any. A full layer can jam, since a step's products need their whole size in it, which can give a false lack of growth. Growth can be very sensitive to those sizes: making one residue 7% smaller cut one cycle's a hundredfold, and giving fragments that differ only in H their own sizes, in place of one, moved some onsets by over 200 K, in several functionals alike. Growth counts as the film's where it's near its composition, the precursor doesn't go on depositing with its residues, and no one foreign solid stays favoured, with over one atom a nm² of its foreign elements on the face, through all the doses (in unlimited growth, the precursor's) of the last cycle, or of most of the last ones where they swing. One usually is after some dose, so a real film may be impure. Growth doesn't count as self-limited where a longer dose of the precursor, or of a co-reactant with Al or Zn, was found to raise the deposit steeply, to several layers. All four functionals put every checked deposition from a halide, a carbonyl or RuO4 too far uphill, by about half of its enthalpy's mean size, so a lack of growth, or etching, may be false even where they agree. This model missed our pass mark against published processes (70% of each outcome right, and temperatures within 50 K, better than guessing their median and 75% in order). So did an earlier version, whose cases guided its changes. It ran at its own doses, on flat faces, and is fitted to no case, but wasn't built blind to any. Growth counted, self-limited or not, at any temperature that the paper tried, unless one foreign solid stayed favoured. The figures are rev-vdW-DF2's. Its new cases are too few for a pass. Of 6 processes that grew the metal, it grew it in 3, but all of those are just old cases with one more dose. In 6 that grew an oxide or a nitride, it grew no metal, but nothing else either. For 7 precursors, its temperatures of decomposition were a mean 219 K from the published ones (42% of the absolute temperature; +162 K with its sign), or 120 K (23%; +40 K) if their carbon can become graphite, against 85 K for guessing their median. Many of the published ones are only upper bounds, and one is disputed. On the old cases, which are no test of the changes, it grew the metal in 19 of the 24 that did (RPBE in 4, and rev-vdW-DF2 in 2 if every adsorbate crowds every other), and wrongly in 3 of the 11 that didn't. It was off by 78 K (16%; +58 K) in 18 lowest reported temperatures of growth, against 47 K for guessing, and by 267 K (50%; +255 K) in 8 of decomposition, or 126 K (24%; +37 K) with graphite, against 86 K. Temperatures outside 50 to 650 °C count as those ends, and without graphite 9 of the 15 precursors didn't decompose below 650 °C. Most of the processes that grew the metal burn the ligands of Ru, Rh or Ir, and none confirms the model's growth from a chloride, or of a silicide or an aluminide. The model also missed our pass mark on published processes for Co, Cu, Ni, Pt, W and four nitrides, with no silicide or aluminide among them. They were listed beforehand, but the model was then changed after runs on closely related cycles, and a few weren't calculated. In rev-vdW-DF2 it grew the metal in 13 of 15 that did (7 if every adsorbate crowds every other, and 4 in RPBE), though two of those were only a Cu precursor's own decomposition. The count stayed at 13 until more of nitrogen's steps were added, which made it 14, but that came after these results had been seen, so the gain is no test. It grew the metal in just 2 of 12 more that had been set aside as poorer tests. It grew a conducting nitride in 2 of 10 that did, and only from 450 °C. Of 28 that gave an oxide, another nitride or nothing, it wrongly grew the conductor in 11 (4 with that crowding), and nothing in 14. With O₂ or O₃ as the only co-reactant, all 12 processes of Co, Cu, Ni and W really gave oxides, but it gave the metal in 7. It was off by a mean 122 K (23% of the absolute temperature; +89 K with its sign) in 11 lowest reported temperatures of growth, most of all on the nitrides, against 79 K for guessing their median. In 11 temperatures of decomposition, many only bounds and none on Cu or Ni, it was off by 264 K (51%; +264 K), or 135 K (26%; +84 K) with graphite, against 66 K. Those figures count as 650 °C the 2 that didn't grow below that, and the 7 that didn't decompose (1 with graphite)."], "members": [{"member": "Mo₃Si(110)", "note": "Any metal from the precursor by itself grows at this compound face's rates, though it would soon cover the face, so such growth may be false. The precursor's carbon has no sink in the model's main runs, so any that stays shuts the face, and limits the growth by assumption. A lack of deposition by the precursor alone, or a window's upper end, is therefore no sign that it's stable. In the other limit, if its carbon can also become graphite with no barrier, which may be too easy, the precursor alone first goes on depositing at 500 °C in rev-vdW-DF2. Only bare C atoms and chains become graphite, so any other fragments can jam the face, and delay that by over 100 K. ", "rev-vdW-DF2": 0.0, "r²SCAN+rVV10": 0.0, "optB88-vdW": 0.0, "RPBE": 0.0}, {"member": "Mo₅Si₃(110)", "note": "The precursor's carbon has no sink in the model's main runs, so any that stays shuts the face, and limits the growth by assumption. A lack of deposition by the precursor alone, or a window's upper end, is therefore no sign that it's stable. In the other limit, if its carbon can also become graphite with no barrier, which may be too easy, the precursor alone first goes on depositing at 625 °C in rev-vdW-DF2. Only bare C atoms and chains become graphite, so any other fragments can jam the face, and delay that by over 100 K.", "rev-vdW-DF2": 0.0, "r²SCAN+rVV10": 0.0, "optB88-vdW": 0.0, "RPBE": 0.0}, {"member": "hexagonal MoSi₂(10-11)", "note": "Any metal from the precursor by itself grows at this compound face's rates, though it would soon cover the face, so such growth may be false. The precursor's carbon has no sink in the model's main runs, so any that stays shuts the face, and limits the growth by assumption. A lack of deposition by the precursor alone, or a window's upper end, is therefore no sign that it's stable. In the other limit, if its carbon can also become graphite with no barrier, which may be too easy, the precursor alone first goes on depositing at 450 °C in rev-vdW-DF2. Only bare C atoms and chains become graphite, so any other fragments can jam the face, and delay that by over 100 K.", "rev-vdW-DF2": 0.0, "r²SCAN+rVV10": 0.0, "optB88-vdW": 0.0, "RPBE": 0.0}, {"member": "tetragonal MoSi₂(110)", "note": "As the precursor lands, a ligand already lets go of much of its hold on the metal, so its binding includes that, and its first barriers aren't those of the whole molecule. Whether a search finds such a form is partly chance, and can make similar precursors' binding differ by over 2 eV. The precursor's carbon has no sink in the model's main runs, so any that stays shuts the face, and limits the growth by assumption. A lack of deposition by the precursor alone, or a window's upper end, is therefore no sign that it's stable. In the other limit, if its carbon can also become graphite with no barrier, which may be too easy, the precursor alone first goes on depositing at 575 °C in rev-vdW-DF2. Only bare C atoms and chains become graphite, so any other fragments can jam the face, and delay that by over 100 K. Up to 400 °C the film is etched as MoCl4 in only some functionals (400 °C in RPBE), so that may be their error.", "rev-vdW-DF2": 0.0, "r²SCAN+rVV10": 0.0, "optB88-vdW": 0.0, "RPBE": 0.0}, {"member": "tetragonal MoSi₂(112)", "note": "Any metal from the precursor by itself grows at this compound face's rates, though it would soon cover the face, so such growth may be false. The precursor's carbon has no sink in the model's main runs, so any that stays shuts the face, and limits the growth by assumption. A lack of deposition by the precursor alone, or a window's upper end, is therefore no sign that it's stable. In the other limit, if its carbon can also become graphite with no barrier, which may be too easy, the precursor alone still stops up to 650 °C in rev-vdW-DF2. Other residues, or fragments that don't reach bare C, can still shut the face, so that is no sign of stability either. ", "rev-vdW-DF2": 0.0, "r²SCAN+rVV10": 0.0, "optB88-vdW": 0.0, "RPBE": 0.0}], "agreement": {"margin": 25.0, "all methods but RPBE": {"on_each_member's_sign": {"agree": 0, "disagree": 0, "too_close_to_tell": 5}, "on_each_pair's_order": {"agree": 0, "disagree": 0, "too_close_to_tell": 10}}, "all methods": {"on_each_member's_sign": {"agree": 0, "disagree": 0, "too_close_to_tell": 5}, "on_each_pair's_order": {"agree": 0, "disagree": 0, "too_close_to_tell": 10}}, "r²SCAN+rVV10 against rev-vdW-DF2": {"on_each_member's_sign": {"agree": 0, "disagree": 0, "too_close_to_tell": 5}, "on_each_pair's_order": {"agree": 0, "disagree": 0, "too_close_to_tell": 10}, "mean_difference": 0.0, "mean_absolute_difference_as_percent_of_the_mean_size": null, "mean_absolute_difference_in_changes_between_members_as_percent_of_their_mean_size": null}, "optB88-vdW against rev-vdW-DF2": {"on_each_member's_sign": {"agree": 0, "disagree": 0, "too_close_to_tell": 5}, "on_each_pair's_order": {"agree": 0, "disagree": 0, "too_close_to_tell": 10}, "mean_difference": 0.0, "mean_absolute_difference_as_percent_of_the_mean_size": null, "mean_absolute_difference_in_changes_between_members_as_percent_of_their_mean_size": null}, "RPBE against rev-vdW-DF2": {"on_each_member's_sign": {"agree": 0, "disagree": 0, "too_close_to_tell": 5}, "on_each_pair's_order": {"agree": 0, "disagree": 0, "too_close_to_tell": 10}, "mean_difference": 0.0, "mean_absolute_difference_as_percent_of_the_mean_size": null, "mean_absolute_difference_in_changes_between_members_as_percent_of_their_mean_size": null}}}]}